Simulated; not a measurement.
{"formula": "V2CTe2", "space_group": "P-3m1", "property": "orbital make-up of the electronic states", "method": {"name": "r²SCAN+rVV10, with Löwdin's projections of the states", "program": "our DFT code", "known_error": "In our tests on 61 crystals, our DFT code and VASP agreed within 0.05 eV on a centre and 1 point on a share nine times in ten, but another choice of orbitals often changes a share by 10 to 60% of itself, and typically moves a centre by 0.1 eV, or by 0.3 for an early metal's d and 0.7 for a metal's p."}, "notes": ["Our DFT code projects the states on free atoms' orbitals, made orthogonal by Löwdin's method, and our own script averages over energy, so counts and shares are approximate.", "A shell's centre is the mean energy of the middle 80% of its filled states, over all its element's atoms, and its marks are the means around their 10% and 90% points. Its count includes its share of the bonds, so a formally empty shell has one too.", "Energies are from the Fermi level, and states are counted down to −17 eV. A shell may have gaps between its marks, so its centre is a mean and needn't be a level. Weight in a distant band can pull a mark far out, and the centre too.", "Densities of states are of both spins, and are converged to about 5%, except beside narrow peaks and in dips. Those at the Fermi level are averaged over about 0.1 eV, so beside a steep edge they take in its tail.", "The rest of the states lies in shells that aren't named, such as most elements' outer s, or in no orbital, as between the atoms. Most metals' empty p shells aren't projected on, so their neighbours' counts and shares take in part of that weight.", "These states are calculated without spin–orbit coupling, which would split Te 5p."], "structure": {"cell": {"a": 3.247, "c": 9.541}, "sites": [["V", "2d", "1/3", "2/3", 0.1037], ["C", "1a", 0, 0, 0], ["Te", "2d", "1/3", "2/3", 0.6919]], "relaxed_in": "r²SCAN+rVV10", "starting_structure": "a guess, made by putting other elements into a known structure and scaling its cell"}, "values": {"filled_shells": {"V 3d": {"electrons_per_atom": 3.9, "centre_eV": -2.53, "lower_mark_eV": -6.5, "upper_mark_eV": -0.4}, "C 2p": {"electrons_per_atom": 3.4, "centre_eV": -4.12, "lower_mark_eV": -5.6, "upper_mark_eV": -2.3}, "Te 5s": {"electrons_per_atom": 1.8, "centre_eV": -11.64, "lower_mark_eV": -13.7, "upper_mark_eV": -6.5}, "Te 5p": {"electrons_per_atom": 4.2, "centre_eV": -3.55, "lower_mark_eV": -6.8, "upper_mark_eV": -1.0}}, "states_at_the_fermi_level_per_eV_per_atom": 0.41, "mean_states_per_eV_per_atom_in_ranges_from_the_fermi_level": {"−1.5 to 0 eV": 0.55, "−0.3 to 0 eV": 0.61, "0 to 0.3 eV": 0.46, "0 to 1.5 eV": 0.87}, "shares_at_the_fermi_level_percent": {"V 3d": 75, "Te 5p": 20, "C 2p": 2, "Te 5s": 1, "the rest": 2}, "states_at_the_fermi_level_per_eV_per_atom_of_its_element": {"V 3d": 0.76, "C 2p": 0.037, "Te 5s": 0.007, "Te 5p": 0.2}}, "ground_state": {"method": "r²SCAN+rVV10", "program": "our DFT code", "energy_above_hull_meV_per_atom": 150, "magnetic_order": "none"}, "notes_on_the_results": {"notes": ["Within 1.5 eV of the Fermi level the density of states, per eV and atom and averaged over about 0.1 eV, is highest (1.48) at +1.25 eV. Within 1.5 eV of the Fermi level it is lowest (0.34) at −0.85 eV."]}, "run_times": {"this_property": ["Our DFT code, r²SCAN+rVV10 single point with density of states (5 atoms, 676 k-points, 3,703-point k-mesh for the density of states): 10 s on 16 vCPUs (AMD EPYC)."]}}